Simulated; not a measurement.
{"formula": "La7Mg3Rh2", "space_group": "Cm", "property": "orbital make-up of the electronic states", "method": {"name": "r²SCAN, with Löwdin's projections of the states", "program": "our DFT code", "known_error": "In our tests on 61 crystals, our DFT code and VASP agreed within 0.05 eV on a centre and 1 point on a share nine times in ten, but another choice of orbitals often changes a share by 10 to 60% of itself, and typically moves a centre by 0.1 eV, or by 0.3 for an early metal's d and 0.7 for a metal's p."}, "notes": ["Our DFT code projects the states on free atoms' orbitals, made orthogonal by Löwdin's method, and our own script averages over energy, so counts and shares are approximate.", "A shell's centre is the mean energy of the middle 80% of its filled states, over all its element's atoms, and its marks are the means around their 10% and 90% points. Its count includes its share of the bonds, so a formally empty shell has one too.", "Energies are from the Fermi level, and states are counted down to −12 eV, or −17 for La 5d. A shell may have gaps between its marks, so its centre is a mean and needn't be a level. Weight in a distant band can pull a mark far out, and the centre too.", "Densities of states are of both spins, and are converged to about 5%, except beside narrow peaks and in dips. Those at the Fermi level are averaged over about 0.1 eV, so beside a steep edge they take in its tail.", "The rest of the states lies in shells that aren't named, such as most elements' outer s, or in no orbital, as between the atoms. Most metals' empty p shells aren't projected on, so their neighbours' counts and shares take in part of that weight.", "The d shell of La is wide enough to take in part of the neighbours' states, so its weight in the filled states and at the Fermi level can be too high.", "The f shell of La is empty in the free atom, so its count is mixed in from other states, and its weight in the filled states and at the Fermi level depends much on the projection."], "values": {"filled_shells": {"La 5d": {"electrons_per_atom": 2.4, "centre_eV": -1.39, "lower_mark_eV": -3.1, "upper_mark_eV": -0.2}, "La 4f": {"electrons_per_atom": 0.1, "centre_eV": -1.45, "lower_mark_eV": -2.9, "upper_mark_eV": -0.1}, "Rh 4d": {"electrons_per_atom": 8.3, "centre_eV": -2.68, "lower_mark_eV": -3.1, "upper_mark_eV": -2.0}}, "states_at_the_fermi_level_per_eV_per_atom": 0.88, "mean_states_per_eV_per_atom_in_ranges_from_the_fermi_level": {"−1.5 to 0 eV": 0.83, "−0.3 to 0 eV": 1.0, "0 to 0.3 eV": 0.82, "0 to 1.5 eV": 1.22}, "shares_at_the_fermi_level_percent": {"La 5d": 71, "La 4f": 6, "Rh 4d": 4, "the rest": 19}, "states_at_the_fermi_level_per_eV_per_atom_of_its_element": {"La 5d": 1.07, "La 4f": 0.093, "Rh 4d": 0.19}}, "structure": {"cell": {"a": 17.402, "b": 10.07, "c": 10.079, "beta": 125.22}, "sites": [["La", "2a", 0, 0, 0], ["La", "2a", 0.0032, 0, 0.384], ["La", "2a", 0.1547, 0, 0.842], ["La", "2a", 0.424, 0, 0.6081], ["La", "2a", 0.5406, 0, 0.2494], ["La", "2a", 0.7697, 0, 0.9422], ["La", "4b", 0.0979, 0.3119, 0.9725], ["La", "4b", 0.1942, 0.1915, 0.3888], ["La", "4b", 0.3437, 0.1924, 0.8488], ["La", "4b", 0.35, 0.188, 0.2337], ["Mg", "2a", 0.767, 0, 0.6145], ["Mg", "2a", 0.7701, 0, 0.3024], ["Mg", "4b", 0.0975, 0.3115, 0.6023], ["Mg", "4b", 0.4263, 0.3438, 0.6144], ["Rh", "2a", 0.211, 0, 0.6165], ["Rh", "2a", 0.2082, 0, 0.1751], ["Rh", "4b", 0.4893, 0.2781, 0.1741]], "relaxed_in": "r²SCAN", "starting_structure": "a guess, made by putting other elements into another crystal's structure, and relaxing or resizing it with learned potentials"}, "ground_state": {"method": "r²SCAN", "program": "our DFT code", "energy_above_hull_meV_per_atom": 8, "magnetic_order": "none"}, "notes_on_the_results": {"notes": ["Within 1.5 eV of the Fermi level the density of states, per eV and atom and averaged over about 0.1 eV, is highest (1.80) at the upper end of that range. Within 1.5 eV of the Fermi level it is lowest (0.45) at −1.45 eV."]}, "run_times": {"this_property": ["Our DFT code, r²SCAN single point with density of states (24 atoms, 5×5×5 k-mesh, 9×9×9 k-mesh for the density of states): 14 min on 16 vCPUs (AMD EPYC)."]}}